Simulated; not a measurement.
{"formula": "CsAt2F", "space_group": "P4/mmm", "property": "Bader charges", "method": {"name": "r²SCAN+rVV10, with Bader's analysis of the density", "program": "our DFT code", "known_error": "In our tests on over 100 crystals, our DFT code's and VASP's mean charges of an element differed by 0.01 e in the median, and by about 0.3 e at most, in perchlorates, where our DFT code's match a calculation with all the electrons."}, "notes": ["A Bader charge is not an oxidation state: in a salt it's usually smaller, and in an alloy it also counts how the atoms share the space.", "Our own script averages the atoms' charges, and gives any maximum of the density on a bond between two like atoms of a non-metal or metalloid to those atoms.", "The values leave out spin–orbit coupling.", "The remaining notes are on the crystal's structure and ground state.", "Nearly all the compounds of At from which the hull is built are copies of like elements' compounds, so a missing competing phase is likelier than usual.", "Spin–orbit coupling, left out unless a result names it, is strong in At. In our r²SCAN tests it raised four astatides' formation energies by 0.2 eV per At atom, lowered KAtF₄'s by as much, and narrowed the astatides' gaps by up to 0.9 eV.", "The ground state's two gaps alone don't show whether spin–orbit coupling has inverted the bands.", "With spin–orbit coupling a gap in r²SCAN+rVV10 is usually too narrow, unless the bands are inverted, so it needn't be nearer the real one than the gap without."], "caution": "The crystal's structure or ground state is in some doubt; see the notes after the results.", "structure": {"cell": {"a": 4.387, "c": 8.178}, "sites": [["Cs", "1a", 0, 0, 0], ["At", "2h", 0.5, 0.5, 0.3217], ["F", "1c", 0.5, 0.5, 0]], "relaxed_in": "r²SCAN+rVV10", "starting_structure": "a guess, made by putting other elements into another crystal's structure, with its cell estimated from like compounds, by learned potentials and a fit to DFT's volumes"}, "values": {"mean_charges_e": {"Cs": 0.86, "At": -0.02, "F": -0.82}, "mean_basin_volumes_Å3": {"Cs": 37.2, "At": 50.2, "F": 15.7}}, "ground_state": {"method": "r²SCAN+rVV10", "program": "our DFT code", "energy_above_hull_meV_per_atom": 30, "magnetic_order": "none"}, "notes_on_the_results": {"notes": ["The basins leave out 3% of the cell, where the density is under 0.001 electrons per bohr³.", "The remaining notes are on the crystal's structure and ground state.", "At its size, the gap in r²SCAN+rVV10 is typically 20 to 40% too narrow, by our tests, and can be under half the real one."]}, "run_times": {"this_property": ["Our DFT code, r²SCAN+rVV10 single point with Bader charges (4 atoms, 294 k-points): 20 s on 4 vCPUs (Intel Xeon)."]}}